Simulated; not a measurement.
{"formula": "Na2TiTe3O12", "space_group": "C2/m", "property": "orbital make-up of the electronic states", "method": {"name": "r²SCAN, with Löwdin's projections of the states", "program": "our DFT code", "known_error": "In our tests on 61 crystals, our DFT code and VASP agreed within 0.05 eV on a centre and 1 point on a share nine times in ten, but another choice of orbitals often changes a share by 10 to 60% of itself, and typically moves a centre by 0.1 eV, or by 0.3 for an early metal's d and 0.7 for a metal's p."}, "notes": ["Our DFT code projects the states on free atoms' orbitals, made orthogonal by Löwdin's method, and our own script averages over energy, so counts and shares are approximate.", "A shell's centre is the mean energy of the middle 80% of its filled states, over all its element's atoms, and its marks are the means around their 10% and 90% points. Its count includes its share of the bonds, so a formally empty shell has one too.", "What a shell has below the lowest energy that is counted, as in the 2s bands of N, O and F, is left out, so its count can be short.", "Energies are from the valence-band top, and states are counted down to −12 eV, or −17 for Te 5s. A shell may have gaps between its marks, so its centre is a mean and needn't be a level. Weight in a distant band can pull a mark far out, and the centre too.", "The shares of the highest filled and the lowest empty state are means over any states that are degenerate with them. Those within 0.3 eV can differ, since a flatter band nearby can outweigh that state.", "The rest of the states lies in shells that aren't named, such as most elements' outer s, or in no orbital, as between the atoms. Most metals' empty p shells aren't projected on, so their neighbours' counts and shares take in part of that weight.", "These states are calculated without spin–orbit coupling, which would split Te 5p.", "The remaining notes are on the crystal's structure and ground state.", "The gap in r²SCAN is typically 20 to 30% too narrow, by our tests."], "values": {"filled_shells": {"Ti 3d": {"electrons_per_atom": 1.9, "centre_eV": -3.24, "lower_mark_eV": -6.0, "upper_mark_eV": -1.2}, "Te 5s": {"electrons_per_atom": 0.7, "centre_eV": -9.88, "lower_mark_eV": -11.1, "upper_mark_eV": -6.3}, "Te 5p": {"electrons_per_atom": 1.2, "centre_eV": -5.77, "lower_mark_eV": -8.4, "upper_mark_eV": -3.3}, "O 2p": {"electrons_per_atom": 5.0, "centre_eV": -2.45, "lower_mark_eV": -6.2, "upper_mark_eV": -0.6}}, "shares_within_0.3_eV_of_the_valence_band_top_percent": {"O 2p": 97, "Ti 3d": 1, "the rest": 1}, "shares_within_0.3_eV_of_the_conduction_band_bottom_percent": {"O 2p": 37, "Te 5s": 29, "Ti 3d": 20, "the rest": 14}, "shares_of_the_highest_filled_state_percent": {"O 2p": 98, "the rest": 1}, "shares_of_the_lowest_empty_state_percent": {"O 2p": 37, "Te 5s": 30, "Ti 3d": 17, "the rest": 16}}, "structure": {"cell": {"a": 12.311, "b": 7.182, "c": 7.139, "beta": 125}, "sites": [["Na", "4e", 0.25, 0.25, 0], ["Ti", "2c", 0, 0, 0.5], ["Te", "2a", 0, 0, 0], ["Te", "4f", 0.25, 0.25, 0.5], ["O", "4i", 0.071, 0, 0.8261], ["O", "4i", 0.3222, 0, 0.5667], ["O", "8j", 0.1271, 0.1959, 0.1751], ["O", "8j", 0.129, 0.1904, 0.5701]], "relaxed_in": "r²SCAN", "starting_structure": "a guess, made by putting other elements into another crystal's structure, and relaxing or resizing it with learned potentials"}, "ground_state": {"method": "r²SCAN", "program": "our DFT code", "energy_above_hull_meV_per_atom": 0, "magnetic_order": "none"}, "notes_on_the_results": {"notes": ["The remaining notes are on the crystal's structure and ground state.", "The crystal's relaxation began in space group C2 with 18 atoms in the primitive cell, and ended within 0.03 Å of the higher symmetry of space group C2/m."]}, "run_times": {"this_property": ["Our DFT code, r²SCAN single point with density of states (18 atoms, 5×5×5 k-mesh, 10×10×10 k-mesh for the density of states): 57 s on 16 vCPUs (AMD EPYC)."]}}